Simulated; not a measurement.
{"material": "I4₁/amd HfSiO₄(100) on I-42d AgInSe₂(101)", "family": "junctions of semiconductors and insulators", "design": {"substrate": "AgInSe2", "film": "HfSiO4", "fit": 1}, "method": "One abrupt interface between two stoichiometric slabs in vacuum, at 0 K, with the film strained to the substrate. Indices are on the axes of each space group's standard setting. Each crystal was relaxed beforehand in r²SCAN+rVV10 in VASP. The learned potential PET-MAD ranked its faces and endings, and with D3 chose the arrangement, and but for magnetic metals and some other magnets set the film's thinning and inner displacements and each slab's far face, which DFT holds as they are. r²SCAN+rVV10 in our DFT code (PAW, 480 eV, dipole correction) relaxed up to 6 Å on each side of the interface, and the same atoms of each slab alone, for up to three pairs of endings. The values are those of the pair with the highest work of separation less the cost of its two cuts, which is the potential's less what the bare slabs gain in DFT. Band edges are those of the unstrained bulk crystals in HSE06, plus any spin–orbit shift from r²SCAN in VASP, lined up by the atoms' potentials in each slab's middle, and followed to the interface along any field there.", "check_against_measurements": {"summary": "The valence offsets were compared with published measurements on 103 pairs, whatever face was measured, and the conduction offsets on 40, many of them derived from measured gaps. They were 0.91 and 0.93 eV off (root mean square). Half of the valence offsets were within 0.38 eV, but 19 missed by over 1 eV, and the worst by 3.9 eV. Sorted afterwards, those with a face that is said to be made neutral by a partly filled plane, or with a warning of a field, did no better than predicting no change, and those with a gap of over 6 eV were about 1.2 eV off. The work and the dipole are unchecked. About a fifth of the library was added after this comparison: most of its magnets, ordered alloys and semimetals, every crystal of over 24 atoms, and those with Pr, Nd or a noble gas.", "properties": {"valence offset": {"bar": "missed, with a mean error in a change of 0.92 eV, against a bar of 0.35 and 1.76 for predicting no change", "least_change_taken_as_resolved": "0.95 eV"}, "conduction offset": {"bar": "missed, with a mean error in a change of 0.70 eV, against a bar of 0.35 and 1.42 for predicting no change", "least_change_taken_as_resolved": "0.95 eV"}}}, "known_limit": "Our DFT code often warns that a k-mesh, which is shifted off Γ, lacks the crystal's symmetry. For 107 bulk crystals with that warning, the HSE06 gaps were within 0.1 eV of VASP's. Its effect on the slabs is untested.", "warnings": ["Nothing tests how far the two crystals would react in time, or whether this interface could be grown. Other faces, endings or oxygen contents can give very different values."], "caution": "Some of these results are doubtful; see the notes after them.", "substrate": {"formula": "AgInSe2", "space_group": "I-42d", "lattice_lengths_A": [6.128, 6.128, 11.779], "face": "(101)", "cells_in_the_ending": 1, "outer_planes_before_relaxing": "Se, In at 0.7 Å, Se at 1.3 Å, In at 2.0 Å", "on_the_relaxed_bare_face": "each element's outermost atom lies at a depth of 0.0 Å for Se, 1.3 Å for In and 3.2 Å for Ag", "hse06_gap_eV": 0.88, "r2scan_rvv10_gap_without_spin_orbit_coupling_eV": 0.36, "spin_orbit_coupling_included": true, "bare_ionisation_energy_eV": 5.95, "bare_electron_affinity_eV": 5.06}, "film": {"formula": "HfSiO4", "space_group": "I4_1/amd", "lattice_lengths_A": [6.557, 6.557, 5.963], "face": "(100)", "cells_in_the_ending": 1, "outer_planes_before_relaxing": "O₂, Hf₂Si₂O₄ at 1.2 Å, O₂ at 2.4 Å", "on_the_relaxed_bare_face": "each element's outermost atom lies at a depth of 0.0 Å for O, 1.0 Å for Si and 1.2 Å for Hf", "note": "The lattice lengths are the unstrained crystal's, and the bare levels the strained film's.", "hse06_gap_eV": 7.29, "r2scan_rvv10_gap_without_spin_orbit_coupling_eV": 6.06, "spin_orbit_coupling_included": true, "bare_ionisation_energy_eV": 9.07, "bare_electron_affinity_eV": 1.78}, "fit": "2 cells of HfSiO₄(100) on 2 of AgInSe₂(101), with [001] along [010], in 81.4 Å² and 224 atoms; the film is strained by +2.8% and +1.2% in the plane and −0.9% along its normal", "values": {"valence_offset_eV": -3.17, "conduction_offset_eV": 3.24, "work_of_separation_J_per_m2": 0.44, "shortest_distance_across_A": 2.22, "interface_dipole_eV": -0.04, "alignment": "straddling (type I), with the lower conduction edge in AgInSe₂ and the higher valence edge in AgInSe₂"}, "standard_errors": {}, "definitions": {"valence_offset_eV": "The film's valence edge less the substrate's.", "conduction_offset_eV": "The film's conduction edge less the substrate's.", "work_of_separation_J_per_m2": "The energy to part the interface into two relaxed slabs, with the film still strained.", "shortest_distance_across_A": "The shortest distance between an atom of the substrate and one of the film.", "interface_dipole_eV": "How far joining raises the film's levels against the substrate's, from where a common vacuum level puts them."}, "search": ["the learned potential PET-MAD, with D3's dispersion, relaxed 32 placings of 2 pairs of endings, and has a work of separation of 0.40 J/m² for this one", "AgInSe₂ ends, before relaxing and in one cell of its face, in Se, In at 0.7 Å, Se at 1.3 Å, In at 2.0 Å", "HfSiO₄ ends, before relaxing and in one cell of its face, in O₂, Hf₂Si₂O₄ at 1.2 Å, O₂ at 2.4 Å"], "other_endings": ["in the same DFT with AgInSe₂ ending in Ag, Se at 0.7 Å, Ag at 1.4 Å, Se at 2.1 Å, which ranks 0.10 J/m² behind: valence offset −3.31 eV, conduction offset +3.09 eV, dipole −0.09 eV and work of separation 0.35 J/m², with a bare ionisation energy of 5.85 eV for AgInSe₂ and O–Ag nearest across (its joined cell's furthest atom, of Ag, moved 1.84 Å; less sure, for a rearranged joined cell and a rearranged bare slab)"], "bonding": "shortest distance across 2.22 Å (O–In, the film's atom first); contacts within 1.17 times their covalent radii and 0.7 Å of both atoms' shortest: O–In 2.5 per nm² at 2.22–2.26 Å, Hf–Se 2.5 per nm² at 2.82–2.87 Å", "structure": {"cell_A": [[6.128, 0.0, 0.0], [0.0, 13.278, 0.0], [0.0, 0.0, 60.48]], "symbols": "Ag Se Ag Se In Se In Se Ag Se Ag Se In Se In Se Ag Se Ag Se In Se In Se Ag Se Ag Se In Se In Se Ag Se Ag Se In Se In Se Ag Se Ag Se In Se In Se Ag Se Ag Se In Se In Se Ag Se Ag Se In Se In Se Ag Se Ag Se In Se In Se Ag Se Ag Se In Se In Se O O Hf Hf Si Si O O O O O O O O Hf Hf Si Si O O O O O O O O Hf Hf Si Si O O O O O O O O Hf Hf Si Si O O O O O O O O Hf Hf Si Si O O O O O O O O Hf Hf Si Si O O O O O O O O Hf Hf Si Si O O O O O O O O Hf Hf Si Si O O O O O O O O Hf Hf Si Si O O O O O O O O Hf Hf Si Si O O O O O O O O Hf Hf Si Si O O O O O O O O Hf Hf Si Si O O O O O O", "substrate_atoms": 80, "positions_from_the_learned_potential_A": [[2.94, 6.38, 8.0], [4.16, 1.22, 7.3], [5.81, 2.54, 8.73], [4.76, 5.06, 9.07], [3.16, 0.57, 9.57], [1.63, 2.54, 10.39], [3.08, 4.62, 11.03], [1.53, 6.59, 11.67], [6.13, 1.96, 12.38], [4.56, 3.98, 13.06], [6.13, 5.99, 13.74], [1.53, 1.38, 14.45], [3.06, 3.38, 15.1], [1.56, 5.39, 15.78], [6.13, 0.77, 16.46], [4.6, 2.76, 17.11], [6.13, 4.79, 17.82], [1.5, 0.17, 18.5], [3.06, 2.18, 19.18], [1.53, 4.21, 19.89], [3.06, 6.21, 20.54], [4.63, 1.58, 21.22], [6.13, 3.59, 21.9], [4.6, 5.59, 22.55], [3.06, 0.98, 23.26], [1.5, 3.0, 23.94], [3.06, 5.01, 24.62], [4.6, 0.4, 25.32], [6.13, 2.4, 25.98], [4.63, 4.41, 26.66], [6.13, 6.42, 27.33], [1.53, 1.78, 27.99], [3.11, 3.83, 28.83], [1.54, 5.88, 29.35], [0.19, 0.89, 30.11], [5.2, 3.3, 30.45], [0.23, 5.42, 31.68], [1.69, 0.71, 32.25], [3.05, 2.73, 31.63], [2.54, 4.88, 32.85], [6.01, 13.02, 8.0], [1.1, 7.86, 7.3], [2.75, 9.18, 8.73], [1.69, 11.7, 9.07], [0.1, 7.21, 9.57], [4.7, 9.18, 10.39], [0.02, 11.26, 11.03], [4.59, 13.22, 11.67], [3.06, 8.6, 12.38], [1.5, 10.62, 13.06], [3.06, 12.63, 13.74], [4.6, 8.02, 14.45], [6.13, 10.02, 15.1], [4.63, 12.03, 15.78], [3.06, 7.4, 16.46], [1.53, 9.4, 17.11], [3.06, 11.43, 17.82], [4.56, 6.81, 18.5], [6.13, 8.82, 19.18], [4.6, 10.85, 19.89], [6.13, 12.85, 20.54], [1.56, 8.22, 21.22], [3.06, 10.23, 21.9], [1.53, 12.23, 22.55], [6.13, 7.62, 23.26], [4.56, 9.63, 23.94], [6.13, 11.65, 24.62], [1.53, 7.04, 25.32], [3.06, 9.04, 25.98], [1.56, 11.05, 26.66], [3.06, 13.06, 27.33], [4.6, 8.42, 27.99], [5.99, 10.53, 28.55], [4.47, 12.48, 29.42], [2.99, 7.98, 30.15], [1.12, 9.88, 30.75], [2.72, 11.84, 31.23], [4.65, 7.3, 32.06], [5.9, 9.47, 32.99], [3.51, 10.55, 33.28], [2.68, 4.47, 53.18], [3.63, 7.79, 53.18], [5.34, 7.79, 51.98], [0.97, 4.47, 51.98], [3.91, 4.47, 52.14], [2.4, 7.79, 52.14], [5.06, 5.67, 52.15], [1.25, 6.59, 52.15], [5.06, 3.27, 52.15], [1.25, 2.35, 52.15], [3.43, 7.79, 50.8], [2.88, 4.47, 50.8], [5.86, 1.15, 49.98], [0.45, 4.47, 49.98], [2.4, 4.47, 48.78], [3.91, 1.15, 48.78], [0.86, 1.15, 48.78], [5.45, 4.47, 48.78], [1.94, 2.38, 48.77], [4.37, 3.25, 48.77], [1.94, 6.57, 48.77], [4.37, 5.69, 48.77], [0.43, 4.47, 47.57], [5.88, 1.15, 47.57], [2.82, 4.47, 46.73], [3.49, 1.15, 46.73], [5.45, 1.15, 45.53], [0.87, 4.47, 45.53], [3.93, 4.47, 45.53], [2.38, 1.15, 45.53], [5.03, 5.68, 45.53], [1.28, 6.58, 45.53], [5.03, 3.26, 45.53], [1.28, 2.36, 45.53], [3.49, 7.79, 44.33], [2.82, 4.47, 44.33], [5.88, 1.15, 43.48], [0.43, 4.47, 43.48], [2.38, 4.47, 42.28], [3.93, 1.15, 42.28], [0.87, 1.15, 42.28], [5.44, 4.47, 42.28], [1.97, 2.37, 42.28], [4.34, 3.26, 42.28], [1.97, 6.58, 42.28], [4.35, 5.68, 42.28], [0.43, 4.47, 41.08], [5.88, 1.15, 41.08], [2.82, 4.47, 40.23], [3.49, 1.15, 40.23], [5.46, 1.16, 39.04], [0.84, 4.46, 39.03], [3.9, 4.47, 39.0], [2.37, 1.16, 39.05], [4.99, 5.69, 39.02], [1.28, 6.56, 39.06], [4.99, 3.25, 39.01], [1.29, 2.38, 39.04], [3.49, 7.76, 37.85], [2.76, 4.48, 37.8], [5.92, 1.16, 36.99], [0.34, 4.46, 36.99], [2.18, 4.45, 35.73], [3.97, 7.79, 35.9], [0.89, 7.83, 35.8], [5.36, 4.48, 35.74], [1.92, 2.34, 35.61], [4.22, 3.29, 35.72], [1.96, 6.61, 35.7], [4.31, 5.74, 35.72], [0.35, 4.48, 34.6], [5.89, 8.04, 34.65], [2.68, 11.11, 53.18], [3.63, 1.15, 53.18], [5.34, 1.15, 51.98], [0.97, 11.11, 51.98], [3.91, 11.11, 52.14], [2.4, 1.15, 52.14], [5.06, 12.31, 52.15], [1.25, 13.23, 52.15], [5.06, 9.91, 52.15], [1.25, 8.99, 52.15], [3.43, 1.15, 50.8], [2.88, 11.11, 50.8], [5.86, 7.79, 49.98], [0.45, 11.11, 49.98], [2.4, 11.11, 48.78], [3.91, 7.79, 48.78], [0.86, 7.79, 48.78], [5.45, 11.11, 48.78], [1.94, 9.01, 48.77], [4.37, 9.89, 48.77], [1.94, 13.21, 48.77], [4.37, 12.33, 48.77], [0.43, 11.11, 47.57], [5.88, 7.79, 47.57], [2.82, 11.11, 46.73], [3.49, 7.79, 46.73], [5.45, 7.79, 45.53], [0.87, 11.11, 45.53], [3.93, 11.11, 45.53], [2.38, 7.79, 45.53], [5.03, 12.32, 45.53], [1.28, 13.22, 45.53], [5.03, 9.9, 45.53], [1.28, 9.0, 45.53], [3.49, 1.15, 44.33], [2.82, 11.11, 44.33], [5.88, 7.79, 43.48], [0.43, 11.11, 43.48], [2.38, 11.11, 42.28], [3.93, 7.79, 42.28], [0.87, 7.79, 42.28], [5.44, 11.11, 42.28], [1.97, 9.0, 42.28], [4.34, 9.9, 42.28], [1.97, 13.21, 42.28], [4.35, 12.32, 42.28], [0.43, 11.11, 41.08], [5.88, 7.79, 41.08], [2.82, 11.11, 40.23], [3.49, 7.79, 40.23], [5.45, 7.78, 39.06], [0.87, 11.12, 39.04], [3.94, 11.11, 39.04], [2.36, 7.78, 39.06], [5.02, 12.33, 39.03], [1.3, 13.21, 39.04], [5.02, 9.88, 39.02], [1.3, 9.01, 39.03], [3.48, 1.15, 37.83], [2.81, 11.13, 37.84], [5.91, 7.73, 37.02], [0.46, 11.17, 36.97], [2.4, 11.12, 35.81], [3.98, 1.16, 35.85], [0.79, 1.13, 35.65], [5.46, 11.1, 35.78], [2.04, 9.0, 35.83], [4.37, 9.88, 35.96], [1.94, 13.2, 35.62], [4.34, 12.32, 35.82], [0.43, 10.92, 34.56], [5.66, 1.14, 34.62]], "relaxed_positions_A": [[2.94, 6.38, 8.0], [4.16, 1.22, 7.3], [5.81, 2.54, 8.73], [4.76, 5.06, 9.07], [3.16, 0.57, 9.57], [1.63, 2.54, 10.39], [3.08, 4.62, 11.03], [1.53, 6.59, 11.67], [6.13, 1.96, 12.38], [4.56, 3.98, 13.06], [6.13, 5.99, 13.74], [1.53, 1.38, 14.45], [3.06, 3.38, 15.1], [1.56, 5.39, 15.78], [6.13, 0.77, 16.46], [4.6, 2.76, 17.11], [6.13, 4.79, 17.82], [1.5, 0.17, 18.5], [3.06, 2.18, 19.18], [1.53, 4.21, 19.89], [3.06, 6.21, 20.54], [4.63, 1.58, 21.22], [6.13, 3.59, 21.9], [4.6, 5.59, 22.55], [3.06, 0.98, 23.26], [1.5, 3.0, 23.94], [3.06, 5.01, 24.62], [4.6, 0.4, 25.32], [6.13, 2.4, 25.98], [4.63, 4.41, 26.66], [6.13, 6.42, 27.33], [1.53, 1.78, 27.99], [3.16, 3.81, 28.83], [1.56, 5.85, 29.36], [0.25, 0.9, 30.15], [5.21, 3.29, 30.49], [0.25, 5.42, 31.68], [1.72, 0.7, 32.31], [3.09, 2.73, 31.69], [2.59, 4.91, 32.89], [6.01, 13.02, 8.0], [1.1, 7.86, 7.3], [2.75, 9.18, 8.73], [1.69, 11.7, 9.07], [0.1, 7.21, 9.57], [4.7, 9.18, 10.39], [0.02, 11.26, 11.03], [4.59, 13.22, 11.67], [3.06, 8.6, 12.38], [1.5, 10.62, 13.06], [3.06, 12.63, 13.74], [4.6, 8.02, 14.45], [6.13, 10.02, 15.1], [4.63, 12.03, 15.78], [3.06, 7.4, 16.46], [1.53, 9.4, 17.11], [3.06, 11.43, 17.82], [4.56, 6.81, 18.5], [6.13, 8.82, 19.18], [4.6, 10.85, 19.89], [6.13, 12.85, 20.54], [1.56, 8.22, 21.22], [3.06, 10.23, 21.9], [1.53, 12.23, 22.55], [6.13, 7.62, 23.26], [4.56, 9.63, 23.94], [6.13, 11.65, 24.62], [1.53, 7.04, 25.32], [3.06, 9.04, 25.98], [1.56, 11.05, 26.66], [3.06, 13.06, 27.33], [4.6, 8.42, 27.99], [5.96, 10.55, 28.52], [4.48, 12.52, 29.44], [2.97, 7.97, 30.12], [1.13, 9.88, 30.7], [2.73, 11.84, 31.22], [4.68, 7.32, 32.01], [5.91, 9.48, 32.94], [3.48, 10.51, 33.27], [2.67, 4.47, 53.16], [3.62, 7.79, 53.16], [5.33, 7.79, 51.96], [0.96, 4.47, 51.96], [3.9, 4.47, 52.12], [2.39, 7.79, 52.12], [5.05, 5.67, 52.13], [1.24, 6.59, 52.13], [5.05, 3.27, 52.13], [1.24, 2.35, 52.13], [3.42, 7.79, 50.79], [2.87, 4.47, 50.78], [5.85, 1.15, 49.96], [0.44, 4.47, 49.96], [2.39, 4.47, 48.76], [3.9, 1.15, 48.76], [0.85, 1.15, 48.76], [5.44, 4.47, 48.76], [1.93, 2.37, 48.75], [4.36, 3.25, 48.75], [1.93, 6.57, 48.75], [4.36, 5.69, 48.75], [0.42, 4.47, 47.56], [5.87, 1.15, 47.56], [2.81, 4.47, 46.71], [3.48, 1.15, 46.71], [5.44, 1.15, 45.51], [0.86, 4.47, 45.51], [3.92, 4.47, 45.51], [2.37, 1.15, 45.51], [5.02, 5.68, 45.51], [1.27, 6.58, 45.51], [5.02, 3.26, 45.51], [1.27, 2.36, 45.51], [3.48, 7.79, 44.31], [2.81, 4.47, 44.31], [5.87, 1.15, 43.46], [0.42, 4.47, 43.46], [2.37, 4.47, 42.26], [3.92, 1.15, 42.26], [0.86, 1.15, 42.26], [5.43, 4.47, 42.26], [1.96, 2.36, 42.26], [4.33, 3.26, 42.26], [1.96, 6.58, 42.26], [4.34, 5.68, 42.26], [0.42, 4.47, 41.06], [5.87, 1.15, 41.06], [2.81, 4.47, 40.21], [3.48, 1.15, 40.21], [5.44, 1.16, 39.01], [0.83, 4.47, 39.0], [3.89, 4.47, 38.98], [2.37, 1.16, 39.02], [4.98, 5.69, 39.01], [1.28, 6.56, 39.04], [4.98, 3.24, 39.0], [1.28, 2.38, 39.02], [3.49, 7.75, 37.83], [2.75, 4.48, 37.78], [5.91, 1.16, 36.98], [0.32, 4.45, 36.97], [2.16, 4.45, 35.68], [3.96, 7.8, 35.87], [0.87, 7.83, 35.78], [5.34, 4.48, 35.72], [1.91, 2.33, 35.6], [4.2, 3.29, 35.7], [1.94, 6.6, 35.68], [4.3, 5.75, 35.72], [0.33, 4.47, 34.58], [5.87, 8.05, 34.64], [2.67, 11.11, 53.16], [3.62, 1.15, 53.16], [5.33, 1.15, 51.96], [0.96, 11.11, 51.96], [3.9, 11.11, 52.12], [2.39, 1.15, 52.12], [5.05, 12.31, 52.13], [1.24, 13.23, 52.13], [5.05, 9.91, 52.13], [1.24, 8.99, 52.13], [3.42, 1.15, 50.79], [2.87, 11.11, 50.78], [5.85, 7.79, 49.96], [0.44, 11.11, 49.96], [2.39, 11.11, 48.76], [3.9, 7.79, 48.76], [0.85, 7.79, 48.76], [5.44, 11.11, 48.76], [1.93, 9.01, 48.75], [4.36, 9.88, 48.75], [1.93, 13.2, 48.75], [4.36, 12.33, 48.75], [0.42, 11.11, 47.56], [5.87, 7.79, 47.56], [2.81, 11.11, 46.71], [3.48, 7.79, 46.71], [5.44, 7.79, 45.51], [0.86, 11.11, 45.51], [3.92, 11.11, 45.51], [2.37, 7.79, 45.51], [5.02, 12.32, 45.51], [1.27, 13.22, 45.51], [5.02, 9.89, 45.51], [1.27, 9.0, 45.51], [3.48, 1.15, 44.31], [2.81, 11.11, 44.31], [5.87, 7.79, 43.46], [0.42, 11.11, 43.46], [2.37, 11.11, 42.26], [3.92, 7.79, 42.26], [0.86, 7.79, 42.26], [5.43, 11.11, 42.26], [1.96, 9.0, 42.26], [4.33, 9.9, 42.26], [1.96, 13.21, 42.26], [4.34, 12.32, 42.26], [0.42, 11.11, 41.06], [5.87, 7.79, 41.06], [2.81, 11.11, 40.21], [3.48, 7.79, 40.21], [5.44, 7.78, 39.03], [0.86, 11.12, 39.01], [3.93, 11.11, 39.01], [2.36, 7.78, 39.03], [5.01, 12.34, 39.02], [1.29, 13.21, 39.03], [5.01, 9.88, 39.01], [1.29, 9.01, 39.01], [3.48, 1.15, 37.81], [2.79, 11.13, 37.82], [5.91, 7.73, 37.01], [0.44, 11.18, 36.97], [2.38, 11.12, 35.79], [3.94, 1.16, 35.81], [0.77, 1.13, 35.63], [5.44, 11.1, 35.77], [2.03, 9.0, 35.82], [4.36, 9.88, 35.97], [1.92, 13.19, 35.62], [4.33, 12.32, 35.8], [0.42, 10.92, 34.56], [5.63, 1.14, 34.61]], "largest_force_eV_per_A": 0.074}, "notes_on_the_results": {"warnings": ["The joined cell has rearranged, moving an atom of Se in AgInSe₂ by 1.3 Å, and another search could end elsewhere."]}, "run_times": ["structure search with the learned potential PET-MAD and D3 (224 atoms): 809 s on 16 vCPUs (AMD EPYC).", "r²SCAN+rVV10 potentials and edges of a bulk crystal in our DFT code, 2 runs (8 to 12 atoms): 7 s each on 16 vCPUs (AMD EPYC).", "HSE06 band edges of a bulk crystal in our DFT code, 2 runs (8 to 12 atoms): 14 to 29 s each on 16 vCPUs (AMD EPYC, Intel Xeon).", "r²SCAN+rVV10 relaxation of a slab in our DFT code, 5 runs (80 to 224 atoms): 100 to 2,794 s each on 16 vCPUs (AMD EPYC, Intel Xeon).", "r²SCAN+rVV10 single point of a slab in our DFT code, 5 runs (80 to 224 atoms): 94 to 513 s each on 16 vCPUs (AMD EPYC, Intel Xeon)."]}